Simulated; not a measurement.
{"formula": "Na4RaBr6", "space_group": "Cmcm", "property": "Bader charges", "method": {"name": "r²SCAN+rVV10, with Bader's analysis of the density", "program": "our DFT code", "known_error": "In our tests on over 100 crystals, our DFT code's and VASP's mean charges of an element differed by 0.01 e in the median, and by about 0.3 e at most, in perchlorates, where our DFT code's match a calculation with all the electrons."}, "notes": ["Sites are numbered by element in the order of the structure's list, and are given only where an element's atoms differ by 0.05 e or more.", "A Bader charge is not an oxidation state: in a salt it's usually smaller, and in an alloy it also counts how the atoms share the space.", "Our own script averages the atoms' charges, and gives any maximum of the density on a bond between two like atoms of a non-metal or metalloid to those atoms.", "The values leave out spin–orbit coupling.", "The remaining notes are on the crystal's structure and ground state.", "Nearly all the compounds of Ra from which the hull is built are copies of like elements' compounds, so a missing competing phase is likelier than usual.", "The gap of a halide in r²SCAN+rVV10 is typically 25 to 35% too narrow, by our tests.", "With spin–orbit coupling a gap in r²SCAN+rVV10 is usually too narrow, so it needn't be nearer the real one than the gap without."], "structure": {"cell": {"a": 4.379, "b": 13.678, "c": 21.245}, "sites": [["Na", "8f", 0, 0.0942, 0.1221], ["Na", "8f", 0, 0.3612, 0.0378], ["Ra", "4c", 0, 0.8388, 0.25], ["Br", "4a", 0, 0, 0], ["Br", "4c", 0, 0.1602, 0.25], ["Br", "8f", 0, 0.2684, 0.5878], ["Br", "8f", 0, 0.4555, 0.1581]], "relaxed_in": "r²SCAN+rVV10", "starting_structure": "a guess, made by putting other elements into another crystal's structure, with its cell estimated from like compounds, by learned potentials and a fit to DFT's volumes"}, "values": {"mean_charges_e": {"Na": 0.87, "Ra": 1.59, "Br": -0.85}, "charges_of_unlike_sites_e": {"Br1": -0.87, "Br2": -0.82, "Br3": -0.87, "Br4": -0.83}, "mean_basin_volumes_Å3": {"Na": 9.6, "Ra": 30.9, "Br": 41.5}}, "ground_state": {"method": "r²SCAN+rVV10", "program": "our DFT code", "energy_above_hull_meV_per_atom": 26, "magnetic_order": "none"}, "run_times": {"this_property": ["Our DFT code, r²SCAN+rVV10 single point with Bader charges (22 atoms, 96 k-points): 38 s on 16 vCPUs (Intel Xeon)."]}}